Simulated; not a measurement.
{"series": "Adsorption of NH3 on anatase TiO₂(001)", "what_changes": "how the surface is ended", "about": "These values are gathered from the members' own records, and the series may have further members that aren't given here. A pair of members is compared in the methods that have both. The methods disagree on it if two put it in opposite orders, each by more than any stated margin, and it's otherwise too close to tell if one is within that margin. Signs are counted likewise. A percentage is null where the mean size is within the margin. Agreement between methods doesn't show that they're right.", "quantities": [{"quantity": "adsorption energy, in eV", "methods_and_checks": ["Plane-wave PAW DFT, with one adsorbate in a periodic slab's cell. A learned potential proposed the poses, r²SCAN+rVV10 relaxed the best, and the other functionals took its lowest structure, which they relaxed again on metals and left as it was elsewhere, so another form may be lower in them. Each value is for the lowest structure found in which the adsorbate stays whole, counted from the clean slab and the free adsorbate, and is negative for binding. A member that reacted in every start, or in effect in its lowest structure, is missing. Reactions weren't searched for and no barrier was calculated, so a member with no remark on a lower product may be only metastable too. Members can also differ in their cell, as each one's coverage shows, and unlike surfaces in their slab's thickness and in how fully they're ended."], "members": [{"member": "bare anatase TiO₂(001)", "note": "0.8 per nm²; N bonded to the surface's Ti at 2.12 Å, hydrogen-bonded, with 1 Ti–O bond of the slab opened; counted from a metastable form of the clean slab", "r²SCAN+rVV10": -1.75, "rev-vdW-DF2": -1.61, "RPBE-D3": -1.59, "HSE06-D3": -1.92, "ωB97M-V": -1.75}, {"member": "fluorinated anatase TiO₂(001), with 4.7 terminal F per nm²", "note": "0.8 per nm²; N bonded to the surface's Ti at 2.19 Å, hydrogen-bonded; its class is unchecked against measurements", "r²SCAN+rVV10": -1.33, "rev-vdW-DF2": -1.15, "RPBE-D3": -1.03, "HSE06-D3": -1.16, "ωB97M-V": -1.3}, {"member": "hydroxylated anatase TiO₂(001), with 4.7 terminal OH per nm²", "note": "0.8 per nm²; N bonded to the surface's Ti at 2.27 Å; the search also met a lower product of a reaction, at -0.97 eV in r²SCAN+rVV10; its class is unchecked against measurements", "r²SCAN+rVV10": -0.87, "rev-vdW-DF2": -0.74, "RPBE-D3": -0.72, "HSE06-D3": -0.84, "ωB97M-V": -0.84}], "agreement": {"margin": 0.05, "all methods": {"on_each_member's_sign": {"agree": 3, "disagree": 0}, "on_each_pair's_order": {"agree": 3, "disagree": 0}}, "rev-vdW-DF2 against r²SCAN+rVV10": {"on_each_member's_sign": {"agree": 3, "disagree": 0}, "on_each_pair's_order": {"agree": 3, "disagree": 0}, "mean_difference": 0.15, "mean_absolute_difference_as_percent_of_the_mean_size": 11.4, "mean_absolute_difference_in_changes_between_members_as_percent_of_their_mean_size": 5.7}, "RPBE-D3 against r²SCAN+rVV10": {"on_each_member's_sign": {"agree": 3, "disagree": 0}, "on_each_pair's_order": {"agree": 3, "disagree": 0}, "mean_difference": 0.203, "mean_absolute_difference_as_percent_of_the_mean_size": 15.4, "mean_absolute_difference_in_changes_between_members_as_percent_of_their_mean_size": 17.0}, "HSE06-D3 against r²SCAN+rVV10": {"on_each_member's_sign": {"agree": 3, "disagree": 0}, "on_each_pair's_order": {"agree": 3, "disagree": 0}, "mean_difference": 0.01, "mean_absolute_difference_as_percent_of_the_mean_size": 9.4, "mean_absolute_difference_in_changes_between_members_as_percent_of_their_mean_size": 38.6}, "ωB97M-V against r²SCAN+rVV10": {"on_each_member's_sign": {"agree": 3, "disagree": 0}, "on_each_pair's_order": {"agree": 3, "disagree": 0}, "mean_difference": 0.02, "mean_absolute_difference_as_percent_of_the_mean_size": 1.5, "mean_absolute_difference_in_changes_between_members_as_percent_of_their_mean_size": 3.4}}}]}